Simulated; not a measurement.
{"formula": "Fr2NaGaF6", "space_group": "R-3m", "property": "relaxed structure and formation energy", "method": {"name": "r²SCAN", "program": "dft", "known_error": "On oxides and halides in our tests, it missed measured formation enthalpies by 0.07 eV per atom and volumes by 1% on average."}, "notes": ["A learned potential took the relaxation's first steps, and DFT finished it. No distortion of lower symmetry was looked for, except any that an order of spins or orbitals brings, so the crystal may be unstable against one.", "The values with spin–orbit coupling rest on a further run, with no atom moved. All the others leave it out.", "The hull is built from a list of measured and predicted phases of these elements, in the same method. Most of those were relaxed by a learned potential and then loosely by DFT, which in a few left the potential's cell as it was.", "A label such as Fr1 counts that element's sites, in the structure's order.", "Nearly all the compounds of Fr from which the hull is built are copies of like elements' compounds, so a missing competing phase is likelier than usual.", "Francium has no stable isotope, so this crystal is radioactive.", "The gap of a halide in r²SCAN is typically 25 to 35% too narrow, by our tests.", "With spin–orbit coupling a gap in r²SCAN is usually too narrow, so it needn't be nearer the real one than the gap without."], "values": {"formation_energy_eV_per_atom": -3.031, "energy_above_hull_meV_per_atom": 0, "band_gap_eV": 6.78, "gap_is_direct": false, "least_direct_gap_eV": 6.87, "density_g_per_cm3": 6.14, "volume_Å3_per_atom": 17.64, "magnetic_order": "none", "formation_energy_with_spin_orbit_eV_per_atom": -3.03, "band_gap_with_spin_orbit_eV": 6.46, "least_direct_gap_with_spin_orbit_eV": 6.46, "dimensions_of_bonding": 3, "is_polar": false, "nearest_neighbours_Å": {"Ga–F": 1.9, "Na–F": 2.32, "Fr–F": 3.16}, "neighbours": {"Fr1": "12 F (3 at 3.16, 6 at 3.18 and 3 at 3.23 Å) [distorted FrF₁₂ anticuboctahedron]", "Fr2": "12 F (3 at 3.19, 6 at 3.21 and 3 at 3.36 Å) [distorted FrF₁₂ cuboctahedron]", "Na": "6 F (3 at 2.32 and 3 at 2.36 Å) [NaF₆ octahedron, angles 68 to 102°]", "Ga1 and Ga2": "6 F at 1.90 to 1.92 Å [GaF₆ octahedron]", "F1 and F2": "1 Ga at 1.90 to 1.92 Å, 1 Na at 2.32 to 2.36 Å and 4 Fr at 3.16 to 3.36 Å"}, "shortest_distances_of_other_pairs_Å": {"Na–Ga": 2.96, "Fr–Na": 3.68, "Fr–Ga": 3.84}, "lowest_mixture_of_other_formulas": [{"formula": "Fr3GaF6", "space_group": "Fm-3m", "share_of_atoms": 0.667, "formation_energy_eV_per_atom": -2.981, "structure_is_by_analogy": true}, {"formula": "Na3GaF6", "space_group": "P2_1/c", "share_of_atoms": 0.333, "formation_energy_eV_per_atom": -3.024, "structure_is_by_analogy": true}], "energy_above_that_mixture_meV_per_atom": -35}, "structure": {"cell": {"a": 6.337, "c": 30.437}, "sites": [["Fr", "6c", 0, 0, 0.128], ["Fr", "6c", 0, 0, 0.2819], ["Na", "6c", 0, 0, 0.4029], ["Ga", "3a", 0, 0, 0], ["Ga", "3b", 0, 0, 0.5], ["F", "18h", 0.1382, 0.8618, 0.4622], ["F", "18h", 0.1441, 0.8559, 0.0356]], "relaxed_in": "r²SCAN", "before_relaxation": {"source": "a guess, made by putting other elements into another crystal's structure, with its cell estimated from like compounds, by learned potentials and a fit to DFT's volumes", "space_group": "R-3m", "cell": {"a": 6.309, "c": 30.606}, "sites": [["Fr", "6c", 0, 0, 0.1278], ["Fr", "6c", 0, 0, 0.2825], ["Na", "6c", 0, 0, 0.4035], ["Ga", "3a", 0, 0, 0], ["Ga", "3b", 0, 0, 0.5], ["F", "18h", 0.1414, 0.8586, 0.462], ["F", "18h", 0.1462, 0.8538, 0.036]]}}, "notes_on_the_results": {"notes": ["Through its 6 F, Na shares a face with 1 Ga, and corners with 3 Ga. Through its 6 F, Ga1 shares corners with 6 Na. Through its 6 F, Ga2 shares faces with 2 Na. That count leaves out Fr.", "The formation energy is relative to bcc Fr (a calculated form, as the solid has never been made), bcc Na, α-Ga and F₂ molecules.", "Another structure of this formula, one built by analogy with a form of Cs₂NaGaF₆, in space group Fm-3m, lies 22 meV per atom above the crystal.", "The relaxed crystal is itself among the listed phases, one built by analogy with a form of Cs₂NaGaF₆.", "No moments survive from a start with parallel spins.", "The band gap is indirect, from a point near k = (0.28, 0, 1.33) to Γ. The least direct gap lies at Γ. Here k is in the reciprocal axes of the conventional cell."]}, "run_times": {"relaxation_and_ground_state": ["The learned potential PET-MAD, first guess at the structure, which DFT may not use (20 atoms): 9 s on 4 vCPUs (AMD EPYC).", "r²SCAN single point, 3 runs (20 atoms): from 18 s (25 k-points) to 68 s (36 k-points, spin-polarised) on 4 vCPUs (Intel Xeon), summing to 1.9 min.", "r²SCAN relaxation (20 atoms, 36 k-points, 6 steps): 32 s on 16 vCPUs (Intel Xeon).", "r²SCAN single point with band energies (20 atoms, 32 k-points, bands at 40 k-points): 18 s on 16 vCPUs (Intel Xeon).", "r²SCAN single point with band energies (20 atoms, 32 k-points, bands at 14 k-points): 39 s on 4 vCPUs (Intel Xeon).", "r²SCAN+SOC single point with band energies, 2 runs (20 atoms, 25 k-points): 48 s (bands at 9 k-points) and 6.8 min (with a search for the band edges over many further k-points) on 16 vCPUs (Intel Xeon).", "Together these used 2.4 vCPU-hours."]}}